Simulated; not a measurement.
{"material": "P6/mmm NdGa₂(10-12) on P4/nmm BaHCl(001)", "family": "metals on semiconductors and insulators", "design": {"substrate": "BaHCl", "film": "NdGa2", "fit": 1}, "method": "One abrupt interface between two stoichiometric slabs in vacuum, at 0 K, with the film strained to the substrate. Indices are on the axes of each space group's standard setting. Each crystal was relaxed beforehand in r²SCAN+rVV10 in VASP. The learned potential PET-MAD ranked its faces and endings, and with D3 chose the arrangement, and but for magnetic metals and some other magnets set the film's thinning and inner displacements and each slab's far face, which DFT holds as they are. r²SCAN+rVV10 in our DFT code (PAW, 480 eV, dipole correction) relaxed up to 6 Å on each side of the interface, and the same atoms of each slab alone, for up to three pairs of endings. The values are those of the pair with the highest work of separation less the cost of its two cuts, which is the potential's less what the bare slabs gain in DFT. Band edges are those of the unstrained bulk crystals in HSE06, plus any spin–orbit shift from r²SCAN in VASP, lined up by the atoms' potentials in each slab's middle, and followed to the interface along any field there.", "check_against_measurements": {"summary": "The barriers were compared with published measurements on 249 pairs, whatever face was measured and with a pair's two barriers related by its measured gap, and were 0.45 eV off for electrons and 0.53 for holes (root mean square), with the largest misses on wide gaps. Their differences between two substrates under one metal beat predicting none, though for electrons only narrowly without the gaps of over 5 eV, but those between two metals on one substrate didn't: they were 0.44 eV off against 0.38, though 70% of those measured at 0.2 eV or more had the right sign. The works were compared with those of 62 pairs, mostly from liquid drops on ceramics or glass and then raised by 28% (the median by which the solid metals' calculated surface energies exceed their liquids' measured surface tensions), and were 0.76 J/m² too high on average, most of all on nitrides, SiC and diamond, and their differences were worse than predicting none (1.04 against 0.54 J/m²). The dipole is unchecked. Where two metals' barriers were calculated to differ by 0.65 eV or more, the measured difference was typically a third of that, so a ranking of metals is the calculation's, and may not hold in real contacts. The 25 electron barriers that were calculated at 0.6 eV or less, with 1.5 eV or more for holes, were 0.5 eV too low on average. About a fifth of the library was added after this comparison: most of its magnets, ordered alloys and semimetals, every crystal of over 24 atoms, and those with Pr, Nd or a noble gas. Eleven electron barriers with those metals, seven of them Cr's, were then 0.77 eV off, or 0.43 without Cr on BN, which was 2.2 eV too low. Three more were stopped unfinished.", "properties": {"electron barrier": {"bar": "missed, with an error in a change of substrate of 0.63 eV, against a bar of 0.40 and 1.31 for predicting no change", "least_change_taken_as_resolved": "0.65 eV"}, "hole barrier": {"bar": "missed, with an error in a change of substrate of 0.80 eV, against a bar of 0.40 and 1.71 for predicting no change", "least_change_taken_as_resolved": "0.8 eV"}}, "failed": {"a barrier's change between two metals on one substrate": "an error of 0.44 eV, against a bar of 0.40 and 0.38 for predicting no change", "work of separation": "an error in a change of 1.04 J/m², against a bar of 0.45 and 0.54 for predicting no change"}}, "known_limit": "Against measurements of liquid metals on crystals with a gap, this method's works of separation did worse than predicting no change. They are those of ideal, clean faces, and can be many times the measured ones, above all on diamond, SiC and nitrides.", "warnings": ["The 4f electrons of Nd are held in the core, as for a trivalent atom, by pslibrary's PAW files with an added f projector that was set by agreement with VASP.", "Nothing tests how far the two crystals would react in time, or whether this interface could be grown. Other faces, endings or oxygen contents can give very different values."], "substrate": {"formula": "BaHCl", "space_group": "P4/nmm", "lattice_lengths_A": [4.369, 4.369, 7.188], "face": "(001)", "cells_in_the_ending": 1, "outer_planes_before_relaxing": "Cl, Ba at 1.0 Å, H₂ at 2.5 Å", "on_the_relaxed_bare_face": "each element's outermost atom lies at a depth of 0.0 Å for Cl, 1.0 Å for Ba and 2.5 Å for H", "hse06_gap_eV": 4.43, "r2scan_rvv10_gap_without_spin_orbit_coupling_eV": 3.65, "spin_orbit_coupling_included": true, "bare_ionisation_energy_eV": 6.41, "bare_electron_affinity_eV": 1.98}, "film": {"formula": "NdGa2", "space_group": "P6/mmm", "lattice_lengths_A": [4.232, 4.232, 4.293], "face": "(10-12)", "cells_in_the_ending": 1, "outer_planes_before_relaxing": "Ga, Ga at 0.6 Å, Nd at 1.2 Å, Ga at 1.9 Å", "on_the_relaxed_bare_face": "each element's outermost atom lies at a depth of 0.0 Å for Ga and 0.8 Å for Nd", "note": "The lattice lengths are the unstrained crystal's, and the bare levels the strained film's.", "bare_work_function_eV": 4.1}, "fit": "1 cell of NdGa₂(10-12) on 2 of BaHCl(001), with [1-210] along [100], in 38.2 Å² and 57 atoms; the film is strained by +3.2% and +2.9% in the plane and −2.2% along its normal", "values": {"electron_barrier_eV": 1.25, "hole_barrier_eV": 3.18, "work_of_separation_J_per_m2": 0.61, "shortest_distance_across_A": 2.84, "interface_dipole_eV": 0.88}, "standard_errors": {}, "definitions": {"electron_barrier_eV": "The substrate's conduction edge less the Fermi level.", "hole_barrier_eV": "The Fermi level less the substrate's valence edge.", "work_of_separation_J_per_m2": "The energy to part the interface into two relaxed slabs, with the film still strained.", "shortest_distance_across_A": "The shortest distance between an atom of the substrate and one of the film.", "interface_dipole_eV": "How far joining raises the film's levels against the substrate's, from where a common vacuum level puts them."}, "search": ["the learned potential PET-MAD, with D3's dispersion, relaxed 32 placings of 2 pairs of endings, and has a work of separation of 0.55 J/m² for this one", "BaHCl ends, before relaxing and in one cell of its face, in Cl, Ba at 1.0 Å, H₂ at 2.5 Å", "NdGa₂ ends, before relaxing and in one cell of its face, in Ga, Ga at 0.6 Å, Nd at 1.2 Å, Ga at 1.9 Å", "the potential has no spin, and was given La in place of Nd"], "other_endings": ["in the same DFT with NdGa₂ ending in Nd, Ga at 0.6 Å, Ga at 1.2 Å, Nd at 1.9 Å, which ranks 0.04 J/m² behind: electron barrier 0.66 eV, hole barrier 3.77 eV, dipole +0.15 eV and work of separation 0.59 J/m², with a bare work function of 2.79 eV for NdGa₂ and Nd–Cl nearest across (its joined cell's furthest atom, of Cl, moved 0.75 Å)"], "bonding": "shortest distance across 2.84 Å (Nd–Cl, the film's atom first); contacts within 1.17 times their covalent radii and 0.7 Å of both atoms' shortest: Nd–Cl 2.6 per nm² at 2.84 Å, Ga–Ba 2.6 per nm² at 3.45 Å", "structure": {"cell_A": [[4.369, 0.0, 0.0], [0.0, 8.738, 0.0], [0.0, 0.0, 48.0]], "symbols": "Cl Ba H H Ba Cl Cl Ba H H Ba Cl Cl Ba H H Ba Cl Cl Ba H H Ba Cl Cl Ba H H Ba Cl Cl Ba H H Ba Cl Nd Ga Ga Nd Ga Ga Nd Ga Ga Nd Ga Ga Nd Ga Ga Nd Ga Ga Nd Ga Ga", "substrate_atoms": 36, "positions_from_the_learned_potential_A": [[2.19, 0.0, 7.46], [0.0, 2.18, 8.5], [4.37, 8.73, 9.99], [2.18, 2.18, 9.99], [2.18, 0.0, 11.48], [0.0, 2.18, 12.47], [2.18, 0.0, 14.67], [0.0, 2.18, 15.67], [0.0, 0.0, 17.17], [2.18, 2.18, 17.17], [2.18, 0.0, 18.66], [0.0, 2.18, 19.66], [2.18, 0.0, 21.86], [4.37, 2.16, 22.86], [4.37, 0.01, 24.38], [2.18, 2.14, 24.36], [2.18, 8.72, 25.95], [4.37, 2.17, 26.69], [2.19, 4.37, 7.46], [0.0, 6.55, 8.5], [4.37, 4.37, 9.99], [2.18, 6.55, 9.99], [2.18, 4.37, 11.48], [0.0, 6.55, 12.47], [2.18, 4.37, 14.67], [0.0, 6.55, 15.67], [0.0, 4.37, 17.17], [2.18, 6.55, 17.17], [2.18, 4.37, 18.66], [0.0, 6.55, 19.66], [2.18, 4.37, 21.86], [4.37, 6.58, 22.87], [4.37, 4.36, 24.3], [2.19, 6.6, 24.33], [2.19, 4.39, 25.78], [0.0, 6.59, 26.61], [0.0, 5.34, 40.54], [0.0, 8.66, 39.94], [2.19, 7.34, 39.78], [2.19, 1.85, 39.0], [2.19, 5.11, 38.4], [4.37, 4.0, 37.76], [0.01, 7.29, 37.03], [4.37, 1.8, 36.57], [2.18, 0.74, 35.93], [2.19, 4.04, 35.22], [2.19, 7.33, 34.62], [0.0, 6.25, 34.01], [0.01, 0.86, 33.38], [4.37, 3.99, 32.84], [2.18, 3.15, 31.81], [2.19, 6.41, 31.64], [2.19, 0.73, 30.88], [0.0, 8.33, 30.29], [4.37, 2.71, 29.54], [4.36, 5.91, 29.43], [2.18, 4.63, 29.21]], "relaxed_positions_A": [[2.19, 0.0, 7.46], [0.0, 2.18, 8.5], [4.37, 8.73, 9.99], [2.18, 2.18, 9.99], [2.18, 0.0, 11.48], [0.0, 2.18, 12.47], [2.18, 0.0, 14.67], [0.0, 2.18, 15.67], [0.0, 0.0, 17.17], [2.18, 2.18, 17.17], [2.18, 0.0, 18.66], [0.0, 2.18, 19.66], [2.18, 0.0, 21.86], [4.37, 2.17, 22.84], [4.37, 0.01, 24.36], [2.18, 2.14, 24.36], [2.19, 8.7, 25.87], [4.37, 2.13, 26.79], [2.19, 4.37, 7.46], [0.0, 6.55, 8.5], [4.37, 4.37, 9.99], [2.18, 6.55, 9.99], [2.18, 4.37, 11.48], [0.0, 6.55, 12.47], [2.18, 4.37, 14.67], [0.0, 6.55, 15.67], [0.0, 4.37, 17.17], [2.18, 6.55, 17.17], [2.18, 4.37, 18.66], [0.0, 6.55, 19.66], [2.18, 4.37, 21.86], [4.37, 6.55, 22.86], [4.37, 4.34, 24.33], [2.18, 6.57, 24.33], [2.18, 4.36, 25.79], [0.0, 6.58, 26.69], [-0.0, 5.45, 40.45], [0.0, 8.77, 39.84], [2.19, 7.45, 39.68], [2.18, 1.96, 38.9], [2.18, 5.22, 38.31], [4.37, 4.11, 37.67], [0.01, 7.4, 36.93], [4.36, 1.91, 36.47], [2.18, 0.85, 35.83], [2.19, 4.15, 35.13], [2.19, 7.44, 34.52], [0.0, 6.36, 33.92], [-0.0, 0.93, 33.34], [4.37, 4.07, 32.83], [2.18, 3.18, 31.83], [2.18, 6.48, 31.63], [2.18, 0.76, 31.01], [-0.0, 8.38, 30.37], [4.37, 2.74, 29.56], [4.37, 5.94, 29.51], [2.18, 4.65, 29.23]], "largest_force_eV_per_A": 0.063}, "run_times": ["structure search with the learned potential PET-MAD and D3 (57 atoms): 146 s on 16 vCPUs (AMD EPYC).", "r²SCAN+rVV10 potentials and edges of a bulk crystal in our DFT code (6 atoms): 5 s on 16 vCPUs (AMD EPYC).", "HSE06 band edges of a bulk crystal in our DFT code (6 atoms): 6 s on 16 vCPUs (AMD EPYC).", "r²SCAN+rVV10 relaxation of a slab in our DFT code, 5 runs (21 to 57 atoms): 20 to 131 s each on 16 vCPUs (AMD EPYC, Intel Xeon).", "r²SCAN+rVV10 single point of a slab in our DFT code, 5 runs (21 to 57 atoms): 21 to 116 s each on 16 vCPUs (AMD EPYC, Intel Xeon)."]}